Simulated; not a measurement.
{"material": "F-43m BeTe(110) on Cmce LaOS(111)", "family": "junctions of semiconductors and insulators", "design": {"substrate": "LaOS", "film": "BeTe", "fit": 1}, "method": "One abrupt interface between two stoichiometric slabs in vacuum, at 0 K, with the film strained to the substrate. Indices are on the axes of each space group's standard setting. Each crystal was relaxed beforehand in r²SCAN+rVV10 in VASP. The learned potential PET-MAD ranked its faces and endings, and with D3 chose the arrangement, and but for magnetic metals and some other magnets set the film's thinning and inner displacements and each slab's far face, which DFT holds as they are. r²SCAN+rVV10 in our DFT code (PAW, 480 eV, dipole correction) relaxed up to 6 Å on each side of the interface, and the same atoms of each slab alone, for up to three pairs of endings. The values are those of the pair with the highest work of separation less the cost of its two cuts, which is the potential's less what the bare slabs gain in DFT. Band edges are those of the unstrained bulk crystals in HSE06, plus any spin–orbit shift from r²SCAN in VASP, lined up by the atoms' potentials in each slab's middle, and followed to the interface along any field there.", "check_against_measurements": {"summary": "The valence offsets were compared with published measurements on 103 pairs, whatever face was measured, and the conduction offsets on 40, many of them derived from measured gaps. They were 0.91 and 0.93 eV off (root mean square). Half of the valence offsets were within 0.38 eV, but 19 missed by over 1 eV, and the worst by 3.9 eV. Sorted afterwards, those with a face that is said to be made neutral by a partly filled plane, or with a warning of a field, did no better than predicting no change, and those with a gap of over 6 eV were about 1.2 eV off. The work and the dipole are unchecked. About a fifth of the library was added after this comparison: most of its magnets, ordered alloys and semimetals, every crystal of over 24 atoms, and those with Pr, Nd or a noble gas.", "properties": {"valence offset": {"bar": "missed, with a mean error in a change of 0.92 eV, against a bar of 0.35 and 1.76 for predicting no change", "least_change_taken_as_resolved": "0.95 eV"}, "conduction offset": {"bar": "missed, with a mean error in a change of 0.70 eV, against a bar of 0.35 and 1.42 for predicting no change", "least_change_taken_as_resolved": "0.95 eV"}}}, "known_limit": "Our DFT code often warns that a k-mesh, which is shifted off Γ, lacks the crystal's symmetry. For 107 bulk crystals with that warning, the HSE06 gaps were within 0.1 eV of VASP's. Its effect on the slabs is untested.", "warnings": ["Nothing tests how far the two crystals would react in time, or whether this interface could be grown. Other faces, endings or oxygen contents can give very different values."], "caution": "Some of these results are doubtful; see the notes after them.", "substrate": {"formula": "LaOS", "space_group": "Cmce", "lattice_lengths_A": [13.189, 5.927, 5.923], "face": "(111)", "cells_in_the_ending": 1, "outer_planes_before_relaxing": "La₂, O₂S at 0.4 Å, S₂ at 1.4 Å, O₂S at 2.4 Å", "on_the_relaxed_bare_face": "each element's outermost atom lies at a depth of 0.0 Å for S, 0.6 Å for La and 0.8 Å for O", "hse06_gap_eV": 2.51, "r2scan_rvv10_gap_without_spin_orbit_coupling_eV": 1.82, "spin_orbit_coupling_included": true, "bare_ionisation_energy_eV": 3.67, "bare_electron_affinity_eV": 1.15}, "film": {"formula": "BeTe", "space_group": "F-43m", "lattice_lengths_A": [5.645, 5.645, 5.645], "face": "(110)", "cells_in_the_ending": 1, "outer_planes_before_relaxing": "BeTe, BeTe at 2.0 Å", "on_the_relaxed_bare_face": "each element's outermost atom lies at a depth of 0.0 Å for Te and 0.6 Å for Be", "note": "The lattice lengths are the unstrained crystal's, and the bare levels the strained film's.", "hse06_gap_eV": 2.38, "r2scan_rvv10_gap_without_spin_orbit_coupling_eV": 2.3, "spin_orbit_coupling_included": true, "bare_ionisation_energy_eV": 5.49, "bare_electron_affinity_eV": 3.1}, "fit": "5 cells of BeTe(110) on 2 of LaOS(111), with [1-12] along [1-10], in 116.0 Å² and 220 atoms; the film is strained by +4.6% and −1.6% in the plane and −0.6% along its normal", "values": {"valence_offset_eV": -0.9, "conduction_offset_eV": -1.03, "work_of_separation_J_per_m2": 0.39, "shortest_distance_across_A": 2.07, "interface_dipole_eV": 0.92, "alignment": "staggered (type II), with the lower conduction edge in BeTe and the higher valence edge in LaOS"}, "standard_errors": {}, "definitions": {"valence_offset_eV": "The film's valence edge less the substrate's.", "conduction_offset_eV": "The film's conduction edge less the substrate's.", "work_of_separation_J_per_m2": "The energy to part the interface into two relaxed slabs, with the film still strained.", "shortest_distance_across_A": "The shortest distance between an atom of the substrate and one of the film.", "interface_dipole_eV": "How far joining raises the film's levels against the substrate's, from where a common vacuum level puts them."}, "search": ["the learned potential PET-MAD, with D3's dispersion, relaxed 32 placings, and has a work of separation of 0.38 J/m² for this one", "LaOS ends, before relaxing and in one cell of its face, in La₂, O₂S at 0.4 Å, S₂ at 1.4 Å, O₂S at 2.4 Å", "BeTe ends, before relaxing and in one cell of its face, in BeTe, BeTe at 2.0 Å"], "other_endings": [], "bonding": "shortest distance across 2.07 Å (Be–S, the film's atom first); contacts within 1.17 times their covalent radii and 0.7 Å of both atoms' shortest: Be–S 0.9 per nm² at 2.07 Å, Te–La 3.4 per nm² at 3.34–3.92 Å", "structure": {"cell_A": [[7.23, 0.0, 0.0], [2.37, 16.038, 0.0], [0.0, 0.0, 53.76]], "symbols": "La La O S O S S O S O La La La La O S O S S O S O La La La La O S O S S O S O La La La La O S O S S O S O La La La La O S O S S O S O La La La La O S O S S O S O La La La La O S O S S O S O La La La La O S O S S O S O La La La La O S O S S O S O La La La La O S O S S O S O La La Be Te Be Te Be Te Be Te Be Te Be Te Be Te Be Te Be Te Be Te Be Te Be Te Be Te Be Te Be Te Be Te Be Te Be Te Be Te Be Te Be Te Be Te Be Te Be Te Be Te Be Te Be Te Be Te Be Te Be Te Be Te Be Te Be Te Be Te Be Te Be Te Be Te Be Te Be Te Be Te Be Te Be Te Be Te Be Te Be Te Be Te Be Te Be Te Be Te Be Te", "substrate_atoms": 120, "positions_from_the_learned_potential_A": [[4.3, 5.78, 7.52], [5.53, 1.61, 7.53], [2.69, 7.4, 7.75], [1.04, 0.34, 6.94], [4.1, 3.44, 7.7], [7.55, 3.4, 8.67], [6.94, 5.41, 8.68], [3.56, 5.48, 9.65], [1.12, 0.36, 9.04], [4.75, 1.43, 9.69], [3.12, 3.15, 9.86], [1.87, 7.13, 9.94], [6.47, 1.98, 11.26], [5.27, 5.97, 11.27], [4.77, 3.67, 11.56], [0.86, 4.64, 11.57], [3.6, 7.65, 11.61], [7.47, 7.75, 12.57], [2.07, 1.73, 12.57], [5.97, 1.84, 13.55], [1.46, 4.83, 13.57], [4.78, 5.81, 13.59], [3.09, 7.51, 13.93], [4.31, 3.5, 13.93], [6.45, 6.34, 15.21], [0.44, 2.33, 15.21], [7.19, 0.02, 15.54], [3.28, 1.0, 15.57], [6.0, 3.99, 15.59], [2.67, 4.1, 16.56], [2.07, 6.1, 16.57], [5.97, 6.22, 17.54], [3.89, 1.19, 17.56], [7.21, 2.17, 17.58], [5.52, 3.87, 17.92], [4.31, 7.88, 17.92], [1.65, 2.69, 19.2], [7.67, 6.7, 19.2], [7.19, 4.39, 19.54], [3.28, 5.38, 19.56], [1.2, 0.34, 19.58], [5.1, 0.46, 20.56], [4.5, 2.46, 20.56], [1.13, 2.54, 21.51], [3.88, 5.57, 21.56], [7.2, 6.54, 21.55], [0.72, 0.2, 21.9], [6.71, 4.24, 21.87], [1.61, 7.07, 23.29], [2.85, 3.06, 23.21], [2.42, 0.74, 23.47], [6.08, 1.81, 24.1], [1.18, 4.71, 23.45], [5.01, 4.79, 24.43], [4.4, 6.8, 24.47], [7.84, 6.76, 25.4], [6.14, 1.86, 26.19], [2.02, 2.8, 25.36], [7.64, 4.42, 25.61], [1.64, 0.59, 25.68], [9.1, 13.8, 7.52], [3.1, 9.63, 7.53], [7.5, 15.42, 7.75], [5.84, 8.36, 6.94], [8.9, 11.46, 7.7], [5.12, 11.42, 8.67], [4.52, 13.43, 8.68], [8.36, 13.5, 9.65], [5.92, 8.38, 9.04], [2.32, 9.45, 9.69], [7.92, 11.17, 9.86], [6.67, 15.15, 9.94], [4.04, 10.0, 11.26], [2.84, 13.99, 11.27], [2.34, 11.69, 11.56], [5.66, 12.66, 11.57], [8.4, 15.67, 11.61], [5.04, 15.77, 12.57], [6.87, 9.75, 12.57], [3.54, 9.86, 13.55], [6.26, 12.85, 13.57], [2.35, 13.83, 13.59], [7.89, 15.53, 13.93], [1.88, 11.52, 13.93], [4.02, 14.36, 15.21], [5.24, 10.35, 15.21], [4.76, 8.04, 15.54], [8.08, 9.02, 15.57], [3.57, 12.01, 15.59], [7.47, 12.12, 16.56], [6.87, 14.12, 16.57], [3.54, 14.24, 17.54], [1.46, 9.2, 17.56], [4.78, 10.19, 17.58], [3.09, 11.89, 17.92], [9.11, 15.9, 17.92], [6.45, 10.71, 19.2], [5.24, 14.72, 19.2], [4.76, 12.41, 19.54], [8.08, 13.39, 19.56], [6.0, 8.36, 19.58], [2.67, 8.48, 20.56], [2.07, 10.48, 20.56], [5.97, 10.6, 21.51], [8.68, 13.59, 21.57], [4.79, 14.56, 21.58], [5.49, 8.23, 21.87], [4.29, 12.25, 21.9], [6.42, 15.07, 23.32], [7.68, 11.07, 23.24], [7.17, 8.77, 23.45], [3.37, 9.74, 23.58], [5.97, 12.73, 23.56], [2.63, 12.81, 24.57], [9.25, 14.83, 24.45], [5.46, 14.79, 25.45], [3.59, 9.9, 25.67], [6.84, 10.8, 25.42], [5.34, 12.5, 25.76], [6.42, 8.56, 25.64], [6.69, 13.12, 46.19], [6.99, 10.86, 46.82], [5.83, 10.16, 44.78], [8.26, 14.14, 44.7], [7.01, 13.36, 42.73], [7.04, 10.92, 42.75], [5.83, 10.15, 40.77], [8.25, 14.14, 40.77], [7.03, 13.36, 38.78], [7.05, 10.93, 38.78], [5.83, 10.15, 36.8], [8.25, 14.14, 36.8], [7.03, 13.36, 34.82], [7.05, 10.93, 34.81], [5.84, 10.17, 32.86], [8.25, 14.15, 32.81], [7.06, 13.41, 30.77], [7.1, 10.97, 30.87], [5.53, 9.95, 29.45], [8.19, 14.05, 28.64], [1.9, 0.29, 46.19], [4.58, 14.07, 46.82], [3.42, 13.37, 44.78], [3.47, 1.31, 44.7], [2.22, 0.52, 42.73], [4.62, 14.13, 42.75], [3.41, 13.36, 40.77], [3.46, 1.31, 40.77], [2.24, 0.53, 38.78], [4.63, 14.14, 38.78], [3.41, 13.36, 36.8], [3.46, 1.31, 36.8], [2.24, 0.53, 34.82], [4.63, 14.14, 34.81], [3.41, 13.38, 32.85], [3.45, 1.3, 32.82], [2.23, 0.54, 30.83], [4.64, 14.15, 30.83], [3.07, 13.15, 29.36], [3.41, 1.25, 28.78], [6.71, 3.5, 46.19], [7.02, 1.24, 46.82], [5.86, 0.54, 44.78], [1.05, 4.52, 44.7], [7.04, 3.73, 42.73], [7.07, 1.3, 42.75], [5.85, 0.53, 40.77], [1.04, 4.52, 40.77], [7.05, 3.74, 38.78], [7.08, 1.31, 38.78], [5.85, 0.53, 36.8], [1.04, 4.52, 36.8], [7.05, 3.74, 34.82], [7.08, 1.31, 34.81], [5.84, 0.53, 32.86], [1.05, 4.51, 32.84], [7.04, 3.7, 30.89], [7.06, 1.28, 30.83], [5.56, 0.29, 29.25], [1.08, 4.49, 28.92], [4.29, 6.71, 46.19], [4.6, 4.45, 46.82], [3.44, 3.74, 44.78], [5.86, 7.73, 44.7], [4.62, 6.94, 42.73], [4.65, 4.51, 42.75], [3.44, 3.74, 40.77], [5.85, 7.72, 40.77], [4.63, 6.95, 38.78], [4.66, 4.52, 38.78], [3.44, 3.74, 36.8], [5.85, 7.72, 36.8], [4.63, 6.95, 34.82], [4.66, 4.52, 34.81], [3.43, 3.72, 32.88], [5.87, 7.73, 32.84], [4.63, 6.94, 30.9], [4.7, 4.52, 30.89], [3.2, 3.5, 29.4], [5.84, 7.65, 28.88], [1.88, 9.92, 46.19], [2.18, 7.65, 46.82], [8.25, 6.95, 44.78], [3.44, 10.94, 44.7], [2.2, 10.15, 42.73], [2.23, 7.72, 42.75], [8.25, 6.95, 40.77], [3.44, 10.93, 40.77], [2.21, 10.15, 38.78], [2.24, 7.72, 38.78], [8.25, 6.95, 36.8], [3.44, 10.93, 36.8], [2.21, 10.15, 34.82], [2.24, 7.72, 34.81], [8.24, 6.94, 32.88], [3.45, 10.95, 32.85], [2.25, 10.2, 30.87], [2.29, 7.77, 30.91], [7.99, 6.77, 29.45], [3.42, 10.87, 28.81]], "relaxed_positions_A": [[4.3, 5.78, 7.52], [5.53, 1.61, 7.53], [2.69, 7.4, 7.75], [1.04, 0.34, 6.94], [4.1, 3.44, 7.7], [7.55, 3.4, 8.67], [6.94, 5.41, 8.68], [3.56, 5.48, 9.65], [1.12, 0.36, 9.04], [4.75, 1.43, 9.69], [3.12, 3.15, 9.86], [1.87, 7.13, 9.94], [6.47, 1.98, 11.26], [5.27, 5.97, 11.27], [4.77, 3.67, 11.56], [0.86, 4.64, 11.57], [3.6, 7.65, 11.61], [7.47, 7.75, 12.57], [2.07, 1.73, 12.57], [5.97, 1.84, 13.55], [1.46, 4.83, 13.57], [4.78, 5.81, 13.59], [3.09, 7.51, 13.93], [4.31, 3.5, 13.93], [6.45, 6.34, 15.21], [0.44, 2.33, 15.21], [7.19, 0.02, 15.54], [3.28, 1.0, 15.57], [6.0, 3.99, 15.59], [2.67, 4.1, 16.56], [2.07, 6.1, 16.57], [5.97, 6.22, 17.54], [3.89, 1.19, 17.56], [7.21, 2.17, 17.58], [5.52, 3.87, 17.92], [4.31, 7.88, 17.92], [1.65, 2.69, 19.2], [7.67, 6.7, 19.2], [7.19, 4.39, 19.54], [3.28, 5.38, 19.56], [1.2, 0.34, 19.58], [5.1, 0.46, 20.56], [4.5, 2.46, 20.56], [1.05, 2.52, 21.55], [3.84, 5.61, 21.57], [7.2, 6.53, 21.55], [0.74, 0.15, 21.88], [6.67, 4.28, 21.85], [1.61, 7.04, 23.29], [2.77, 3.07, 23.2], [2.45, 0.73, 23.46], [6.0, 1.65, 25.13], [1.11, 4.7, 23.48], [5.01, 4.56, 24.56], [4.45, 6.6, 24.4], [7.85, 6.74, 25.45], [6.59, 1.77, 27.15], [2.01, 2.81, 25.37], [7.66, 4.43, 25.68], [1.75, 0.56, 25.71], [9.1, 13.8, 7.52], [3.1, 9.63, 7.53], [7.5, 15.42, 7.75], [5.84, 8.36, 6.94], [8.9, 11.46, 7.7], [5.12, 11.42, 8.67], [4.52, 13.43, 8.68], [8.36, 13.5, 9.65], [5.92, 8.38, 9.04], [2.32, 9.45, 9.69], [7.92, 11.17, 9.86], [6.67, 15.15, 9.94], [4.04, 10.0, 11.26], [2.84, 13.99, 11.27], [2.34, 11.69, 11.56], [5.66, 12.66, 11.57], [8.4, 15.67, 11.61], [5.04, 15.77, 12.57], [6.87, 9.75, 12.57], [3.54, 9.86, 13.55], [6.26, 12.85, 13.57], [2.35, 13.83, 13.59], [7.89, 15.53, 13.93], [1.88, 11.52, 13.93], [4.02, 14.36, 15.21], [5.24, 10.35, 15.21], [4.76, 8.04, 15.54], [8.08, 9.02, 15.57], [3.57, 12.01, 15.59], [7.47, 12.12, 16.56], [6.87, 14.12, 16.57], [3.54, 14.24, 17.54], [1.46, 9.2, 17.56], [4.78, 10.19, 17.58], [3.09, 11.89, 17.92], [9.11, 15.9, 17.92], [6.45, 10.71, 19.2], [5.24, 14.72, 19.2], [4.76, 12.41, 19.54], [8.08, 13.39, 19.56], [6.0, 8.36, 19.58], [2.67, 8.48, 20.56], [2.07, 10.48, 20.56], [5.98, 10.59, 21.52], [8.67, 13.55, 21.57], [4.78, 14.54, 21.58], [5.49, 8.22, 21.85], [4.28, 12.21, 21.89], [6.42, 15.0, 23.32], [7.68, 11.05, 23.24], [7.18, 8.74, 23.45], [3.43, 9.66, 23.69], [5.97, 12.69, 23.56], [2.63, 12.84, 24.5], [9.25, 14.87, 24.55], [5.5, 14.75, 25.48], [3.59, 9.83, 25.79], [6.81, 10.76, 25.44], [5.31, 12.45, 25.73], [6.39, 8.53, 25.6], [6.67, 13.21, 46.17], [6.98, 10.95, 46.8], [5.82, 10.25, 44.75], [8.24, 14.23, 44.68], [7.0, 13.44, 42.7], [7.03, 11.01, 42.72], [5.81, 10.24, 40.74], [8.23, 14.23, 40.74], [7.01, 13.45, 38.76], [7.04, 11.02, 38.76], [5.81, 10.24, 36.78], [8.23, 14.23, 36.78], [7.01, 13.45, 34.79], [7.04, 11.02, 34.79], [5.82, 10.26, 32.83], [8.22, 14.23, 32.78], [7.05, 13.52, 30.71], [7.08, 11.07, 30.85], [5.5, 10.06, 29.43], [8.14, 14.15, 28.6], [1.88, 0.38, 46.17], [4.56, 14.16, 46.8], [3.4, 13.46, 44.75], [3.45, 1.4, 44.68], [2.21, 0.61, 42.7], [4.61, 14.22, 42.72], [3.4, 13.45, 40.74], [3.44, 1.4, 40.74], [2.22, 0.62, 38.76], [4.62, 14.23, 38.76], [3.4, 13.45, 36.78], [3.44, 1.4, 36.78], [2.22, 0.62, 34.79], [4.62, 14.23, 34.79], [3.39, 13.48, 32.81], [3.42, 1.37, 32.79], [2.16, 0.64, 30.77], [4.61, 14.25, 30.8], [3.0, 13.26, 29.32], [3.31, 1.33, 28.75], [6.7, 3.59, 46.17], [7.0, 1.33, 46.8], [5.84, 0.63, 44.75], [1.03, 4.61, 44.68], [7.02, 3.82, 42.7], [7.05, 1.39, 42.72], [5.84, 0.62, 40.74], [1.03, 4.6, 40.74], [7.03, 3.83, 38.76], [7.06, 1.4, 38.76], [5.84, 0.62, 36.78], [1.03, 4.6, 36.78], [7.03, 3.83, 34.79], [7.06, 1.4, 34.79], [5.83, 0.62, 32.76], [1.03, 4.58, 32.83], [7.04, 3.75, 30.85], [7.0, 1.35, 30.72], [5.69, 0.62, 28.61], [1.07, 4.64, 28.95], [4.28, 6.8, 46.17], [4.58, 4.53, 46.8], [3.42, 3.83, 44.75], [5.85, 7.82, 44.68], [4.6, 7.03, 42.7], [4.63, 4.6, 42.72], [3.42, 3.83, 40.74], [5.84, 7.81, 40.74], [4.62, 7.03, 38.76], [4.64, 4.6, 38.76], [3.42, 3.83, 36.78], [5.84, 7.81, 36.78], [4.62, 7.03, 34.79], [4.64, 4.6, 34.79], [3.42, 3.79, 32.84], [5.85, 7.81, 32.83], [4.62, 7.0, 30.88], [4.68, 4.58, 30.86], [3.17, 3.59, 29.32], [5.82, 7.76, 28.88], [1.86, 10.01, 46.17], [2.17, 7.74, 46.8], [8.24, 7.04, 44.75], [3.43, 11.02, 44.68], [2.18, 10.24, 42.7], [2.21, 7.81, 42.72], [8.23, 7.03, 40.74], [3.42, 11.02, 40.74], [2.2, 10.24, 38.76], [2.22, 7.81, 38.76], [8.23, 7.03, 36.78], [3.42, 11.02, 36.78], [2.2, 10.24, 34.79], [2.22, 7.81, 34.79], [8.23, 7.01, 32.85], [3.43, 11.04, 32.84], [2.23, 10.29, 30.86], [2.29, 7.87, 30.91], [7.99, 6.91, 29.42], [3.38, 10.97, 28.8]], "largest_force_eV_per_A": 0.06}, "notes_on_the_results": {"warnings": ["The joined cell has rearranged, moving an atom of S in LaOS by 1.6 Å, and another search could end elsewhere."]}, "run_times": ["structure search with the learned potential PET-MAD and D3 (220 atoms): 407 s on 16 vCPUs (AMD EPYC).", "r²SCAN+rVV10 potentials and edges of a bulk crystal in our DFT code, 2 runs (2 to 12 atoms): 4 to 8 s each on 16 vCPUs (AMD EPYC).", "HSE06 band edges of a bulk crystal in our DFT code, 2 runs (2 to 12 atoms): 6 to 12 s each on 16 vCPUs (AMD EPYC, Intel Xeon).", "r²SCAN+rVV10 relaxation of a slab in our DFT code, 3 runs (100 to 220 atoms): 75 to 1,977 s each on 16 vCPUs (Intel Xeon).", "r²SCAN+rVV10 single point of a slab in our DFT code, 3 runs (100 to 220 atoms): 137 to 1,090 s each on 16 vCPUs (Intel Xeon)."]}